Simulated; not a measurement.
{"property": "segregation of a dopant, solute or vacancy to a planar fault", "host": "NiAl", "host_structure": "B2", "fault": "antiphase boundary on (1 1 2), with a shift of 1/2[1 1 -1]", "guest": "W on a site of Ni", "series": ["Guests on sites of Ni at the antiphase boundary on (1 1 2), with a shift of 1/2[1 1 -1] in B2 NiAl"], "definition": "A segregation energy is that of the cell with the guest at a site, less that with it at the reference, 12.3 Å from the fault's middle. A negative one means that the fault binds the guest.", "method": "r²SCAN, with plane waves and PAW, in a fixed periodic cell of 168 sites, in which the faults lie 25 Å apart and the guest 8.1 Å from its images. The learned potential PET-MAD, which knows no charge, relaxed 15 starts, with the guest or its neighbours pushed off each site. r²SCAN relaxed every atom, from each ideal site, keeping each start's symmetry. The plane waves faded out smoothly about a cutoff of 480 eV, with Gaussian smearing of 0.2 eV, and energies are taken to zero width. It was relaxed on 3×3×1 k-points, and its energy is on 9×7×2. The DFT code's search for lower electronic states ran on each final structure, on the coarser mesh, and included magnetic ones. PBEsol and RPBE repeated the main sites as single points on r²SCAN's structures, at 360 and 360 eV. The structures were scaled by 0.999 for PBEsol and 1.018 for RPBE, which brings the pure host to that functional's own volume. There is no spin–orbit coupling, and no vibration or temperature. Neighbours are listed out to 3.03 Å, or to 1.22 times the nearest one's distance if that is more.", "known_errors": "These segregation energies haven't been checked against measurements. Wider or longer cells, or denser k-meshes, moved the energies of ten substitutional solutes in nonmagnetic elemental metals by 0.005 eV (5%) on average, and at most by 0.02. Larger cells weren't tried in compounds. A search with three times the starts and no symmetry changed one of 13 cases drawn at random, none of them an interstitial, by over 0.01 eV. That was Ni in TiN, by 0.06, which can leave its site in several directions. A metal's expansion is an estimate, corrected by the finer mesh's stress and a guessed stiffness, and can differ by 0.05 Å from its relaxed structure's.", "doubts": ["Some of these results are doubtful; see the notes after them."], "segregation_energy_on_the_site_nearest_the_fault's_middle_eV": {"r2SCAN": -0.751, "PBEsol": -0.749, "RPBE": -0.653}, "agreement": "The methods agree on the sign. They span 0.098, or 14% of their mean size.", "sites": [{"height_ang": -0.52, "segregation_energy_eV": {"r2SCAN": -0.751, "PBEsol": -0.749, "RPBE": -0.653}, "r2SCAN": {"without_the_guest": {"neighbours_ang": "2 Al at 2.458, 1 Al at 2.471, 1 Al at 2.496, 1 Ni at 2.552, 1 Al at 2.602, 2 Ni at 2.605, 2 Al at 2.738, 1 Ni at 2.805, 1 Al at 2.982", "bader_charge_e": -1.52}, "neighbours_ang": "1 Ni at 2.534, 1 Al at 2.547, 2 Ni at 2.593, 1 Al at 2.615, 2 Al at 2.627, 1 Al at 2.661, 2 Al at 2.799, 2 Ni at 2.905, 1 Al at 2.921, 1 Ni at 3.006", "move_off_the_site_ang": 0.15, "bader_charge_e": -2.43, "segregation_on_the_coarser_mesh_eV": -0.734}}, {"height_ang": -1.81, "segregation_energy_eV": {"r2SCAN": -0.173, "PBEsol": -0.178, "RPBE": -0.141}, "r2SCAN": {"without_the_guest": {"neighbours_ang": "3 Al at 2.423, 1 Al at 2.448, 2 Al at 2.476, 1 Al at 2.513, 1 Ni at 2.552, 2 Ni at 2.800, 1 Ni at 2.851", "bader_charge_e": -1.92}, "neighbours_ang": "1 Ni at 2.510, 2 Al at 2.537, 1 Al at 2.561, 3 Al at 2.593, 1 Al at 2.636, 2 Ni at 2.899, 1 Al at 2.914, 2 Ni at 2.930, 1 Ni at 3.008", "move_off_the_site_ang": 0.19, "segregation_on_the_coarser_mesh_eV": -0.153}}, {"height_ang": -2.9, "segregation_energy_eV": {"r2SCAN": -0.069}, "r2SCAN": {"without_the_guest": {"neighbours_ang": "1 Al at 2.462, 1 Al at 2.468, 2 Al at 2.483, 3 Al at 2.491, 1 Al at 2.513, 2 Ni at 2.800, 1 Ni at 2.805, 1 Ni at 2.880, 2 Ni at 2.900", "bader_charge_e": -1.84}, "neighbours_ang": "1 Al at 2.542, 1 Al at 2.554, 2 Al at 2.559, 2 Al at 2.567, 2 Al at 2.573, 2 Ni at 2.841, 1 Ni at 2.877, 1 Ni at 2.889, 2 Ni at 2.903", "move_off_the_site_ang": 0.03, "segregation_on_the_coarser_mesh_eV": -0.048}}, {"height_ang": -11.11, "segregation_energy_eV": {"r2SCAN": -0.003}, "r2SCAN": {"without_the_guest": {"neighbours_ang": "6 Al at 2.479, 2 Al at 2.482, 5 Ni at 2.864, 1 Ni at 2.869", "bader_charge_e": -1.94}, "neighbours_ang": "2 Al at 2.550, 6 Al at 2.558, 3 Ni at 2.881, 1 Ni at 2.885, 2 Ni at 2.905", "move_off_the_site_ang": 0.0, "bader_charge_e": -3.3, "segregation_on_the_coarser_mesh_eV": 0.004}}, {"height_ang": -12.29, "role": "the reference", "stands_at_eV": 0.0, "r2SCAN": {"without_the_guest": {"neighbours_ang": "8 Al at 2.480, 6 Ni at 2.864", "bader_charge_e": -1.94}, "neighbours_ang": "2 Al at 2.550, 6 Al at 2.558, 4 Ni at 2.882, 2 Ni at 2.904", "move_off_the_site_ang": 0.0, "bader_charge_e": -3.31}}], "relaxation_volume_at_the_reference_from_the_cell's_pressure_r2SCAN_ang3": 8.7, "clean_fault_r2SCAN": {"energy_mJ_per_m2": 826, "expansion_along_the_normal_ang": 0.14, "volume_for_each_site_ang3": 11.81}, "perfect_crystal_r2SCAN": {"space_group": "Pm-3m (221)", "unstrained_cell_to_which_the_indices_refer": {"a_ang": 2.864, "b_ang": 2.864, "c_ang": 2.864, "alpha": 90.0, "beta": 90.0, "gamma": 90.0}, "bulk_modulus_at_fixed_shape_and_sites_GPa": 176}, "structures_r2SCAN": {"about": "The atoms are those nearest the guest, in Å from it, with z along the fault's normal.", "cell_ang": [[8.1, 0.0, 0.0], [0.0, 9.921, 0.0], [-2.025, -2.5, 24.695]], "at_a_height_of_-0.52_ang": ["W 0.000 0.000 0.000", "Ni -0.001 -0.750 2.420", "Al 0.001 2.538 -0.218", "Ni -2.069 1.066 1.141", "Ni 2.069 1.069 1.141", "Al 0.000 -2.606 -0.219", "Al -2.062 -0.844 -1.390", "Al 2.064 -0.843 -1.391", "Al 0.001 0.807 -2.536", "Al 2.057 -1.452 1.223", "Al -2.057 -1.453 1.223", "Ni -1.996 1.625 -1.346", "Ni 1.998 1.625 -1.347", "Al 0.000 1.710 2.368", "Ni 0.001 -1.674 -2.496", "Al 0.000 -3.281 2.364", "Ni 4.050 -0.195 -0.066", "Al 2.025 0.112 3.533", "Al -2.025 0.111 3.533", "Ni 2.030 -3.353 -1.384", "Ni -2.029 -3.354 -1.384", "Ni 0.001 3.319 -2.519", "Ni -2.038 -0.015 -3.708", "Ni 2.040 -0.014 -3.709", "Al -2.065 3.541 1.247", "Al 2.068 3.543 1.246", "Ni 2.053 -3.911 1.126", "Ni -2.054 -3.912 1.126"], "at_the_reference": ["W 0.000 0.000 0.000", "Al -0.001 -2.550 -0.005", "Al 0.001 2.550 0.005", "Al -2.077 -0.866 -1.215", "Al 2.077 0.866 1.215", "Al -2.078 0.864 1.216", "Al 0.002 0.837 -2.417", "Al -0.002 -0.837 2.417", "Al 2.078 -0.864 -1.216", "Ni -2.040 1.652 -1.186", "Ni 2.040 -1.652 1.186", "Ni -2.043 -1.652 1.185", "Ni 2.043 1.652 -1.185", "Ni 0.000 -1.675 -2.372", "Ni 0.000 1.675 2.372", "Ni 4.050 0.000 0.000", "Ni 0.000 3.321 -2.370", "Ni 0.000 -3.321 2.370", "Ni -2.044 3.350 1.193", "Ni 2.044 -3.350 -1.193", "Ni -2.042 -0.018 -3.559", "Ni -2.045 -3.351 -1.193", "Ni 2.045 3.351 1.193", "Ni 2.042 0.018 3.559", "Ni -2.043 0.017 3.560", "Ni 2.043 -0.017 -3.560"]}, "notes_on_the_results": {"doubts": ["The guest made whole atomic planes slide, by up to 0.22 Å, which a lone guest couldn't do, so its energy there may be too low."]}, "run_times": ["r²SCAN relaxation of the perfect crystal, in the DFT code (2 atoms): 16 s on 8 vCPUs (AMD EPYC).", "a search of a boundary's structures on the learned potential PET-MAD (42 atoms): 54 s on 16 vCPUs (AMD EPYC).", "r²SCAN relaxation of a fault, with single points of it and of the perfect crystal, in the DFT code (42 atoms): 952 s on 16 vCPUs (AMD EPYC).", "a search of a guest's sites and forms on the learned potential PET-MAD (168 atoms): 70 s on 16 vCPUs (AMD EPYC).", "r²SCAN runs of the wide cell without a guest, in the DFT code, 2 runs (168 atoms): 678 to 805 s each on 16 vCPUs (AMD EPYC 9755, Intel Xeon 6975P-C).", "r²SCAN relaxation and single point of a guest at one site, in the DFT code, 5 runs (168 atoms): 903 to 2,635 s each on 32 vCPUs (AMD EPYC, AMD EPYC 9755, Intel Xeon).", "PBEsol search for the perfect crystal's volume, in the DFT code (2 atoms): 5 s on 8 vCPUs (AMD EPYC).", "PBEsol single points on r²SCAN's structures, in the DFT code, 3 runs (168 atoms): 758 to 1,140 s each on 16 vCPUs (AMD EPYC 9755, Intel Xeon 6975P-C).", "RPBE search for the perfect crystal's volume, in the DFT code (2 atoms): 7 s on 8 vCPUs (AMD EPYC).", "RPBE single points on r²SCAN's structures, in the DFT code (168 atoms): 769 s on 16 vCPUs (AMD EPYC 9755).", "RPBE single points on r²SCAN's structures, in the DFT code, 2 runs (168 atoms): 28 s each on one H100."]}